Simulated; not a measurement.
{"material": "Pm-3m TmAu(110) on Pm-3m CsBr(110)", "family": "metals on semiconductors and insulators", "design": {"substrate": "CsBr", "film": "TmAu", "fit": 1}, "method": "One abrupt interface between two stoichiometric slabs in vacuum, at 0 K, with the film strained to the substrate. Indices are on the axes of each space group's standard setting. Each crystal was relaxed beforehand in r²SCAN+rVV10 in VASP. The learned potential PET-MAD ranked its faces and endings, and with D3 chose the arrangement, and but for magnetic metals and some other magnets set the film's thinning and inner displacements and each slab's far face, which DFT holds as they are. r²SCAN+rVV10 in our DFT code (PAW, 480 eV, dipole correction) relaxed up to 6 Å on each side of the interface, and the same atoms of each slab alone, for up to three pairs of endings. The values are those of the pair with the highest work of separation less the cost of its two cuts, which is the potential's less what the bare slabs gain in DFT. Band edges are those of the unstrained bulk crystals in HSE06, plus any spin–orbit shift from r²SCAN in VASP, lined up by the atoms' potentials in each slab's middle, and followed to the interface along any field there.", "check_against_measurements": {"summary": "The barriers were compared with published measurements on 249 pairs, whatever face was measured and with a pair's two barriers related by its measured gap, and were 0.45 eV off for electrons and 0.53 for holes (root mean square), with the largest misses on wide gaps. Their differences between two substrates under one metal beat predicting none, though for electrons only narrowly without the gaps of over 5 eV, but those between two metals on one substrate didn't: they were 0.44 eV off against 0.38, though 70% of those measured at 0.2 eV or more had the right sign. The works were compared with those of 62 pairs, mostly from liquid drops on ceramics or glass and then raised by 28% (the median by which the solid metals' calculated surface energies exceed their liquids' measured surface tensions), and were 0.76 J/m² too high on average, most of all on nitrides, SiC and diamond, and their differences were worse than predicting none (1.04 against 0.54 J/m²). The dipole is unchecked. Where two metals' barriers were calculated to differ by 0.65 eV or more, the measured difference was typically a third of that, so a ranking of metals is the calculation's, and may not hold in real contacts. The 25 electron barriers that were calculated at 0.6 eV or less, with 1.5 eV or more for holes, were 0.5 eV too low on average. About a fifth of the library was added after this comparison: most of its magnets, ordered alloys and semimetals, every crystal of over 24 atoms, and those with Pr, Nd or a noble gas. Eleven electron barriers with those metals, seven of them Cr's, were then 0.77 eV off, or 0.43 without Cr on BN, which was 2.2 eV too low. Three more were stopped unfinished.", "properties": {"electron barrier": {"bar": "missed, with an error in a change of substrate of 0.63 eV, against a bar of 0.40 and 1.31 for predicting no change", "least_change_taken_as_resolved": "0.65 eV"}, "hole barrier": {"bar": "missed, with an error in a change of substrate of 0.80 eV, against a bar of 0.40 and 1.71 for predicting no change", "least_change_taken_as_resolved": "0.8 eV"}}, "failed": {"a barrier's change between two metals on one substrate": "an error of 0.44 eV, against a bar of 0.40 and 0.38 for predicting no change", "work of separation": "an error in a change of 1.04 J/m², against a bar of 0.45 and 0.54 for predicting no change"}}, "known_limit": "Against measurements of liquid metals on crystals with a gap, this method's works of separation did worse than predicting no change. They are those of ideal, clean faces, and can be many times the measured ones, above all on diamond, SiC and nitrides. Where our DFT code holds a lanthanide's 4f shell in the core, it uses pslibrary's PAW files with an added f projector. That projector was set by agreement with VASP, so a repeat in VASP isn't wholly independent.", "warnings": ["The 4f electrons of Tm are held in the core, as for a trivalent atom, by pslibrary's PAW files with an added f projector that was set by agreement with VASP.", "Nothing tests how far the two crystals would react in time, or whether this interface could be grown. Other faces, endings or oxygen contents can give very different values."], "substrate": {"formula": "CsBr", "space_group": "Pm-3m", "lattice_lengths_A": [4.271, 4.271, 4.271], "face": "(110)", "cells_in_the_ending": 1, "outer_planes_before_relaxing": "CsBr, CsBr at 3.0 Å", "on_the_relaxed_bare_face": "each element's outermost atom lies at a depth of 0.0 Å for Br and 0.0 Å for Cs", "hse06_gap_eV": 5.57, "r2scan_rvv10_gap_without_spin_orbit_coupling_eV": 5.26, "spin_orbit_coupling_included": true, "bare_ionisation_energy_eV": 6.08, "bare_electron_affinity_eV": 0.51}, "film": {"formula": "TmAu", "space_group": "Pm-3m", "lattice_lengths_A": [3.51, 3.51, 3.51], "face": "(110)", "cells_in_the_ending": 1, "outer_planes_before_relaxing": "TmAu, TmAu at 2.5 Å", "on_the_relaxed_bare_face": "each element's outermost atom lies at a depth of 0.0 Å for Tm and 0.3 Å for Au", "note": "The lattice lengths are the unstrained crystal's, and the bare levels the strained film's.", "bare_work_function_eV": 3.63}, "fit": "3 cells of TmAu(110) on 2 of CsBr(110), with [1-11] along [1-10], in 51.6 Å² and 54 atoms; the film is strained by −0.6% and −0.6% in the plane and +0.8% along its normal", "values": {"electron_barrier_eV": 1.09, "hole_barrier_eV": 4.48, "work_of_separation_J_per_m2": 0.5, "shortest_distance_across_A": 3.01, "interface_dipole_eV": 2.03}, "standard_errors": {}, "definitions": {"electron_barrier_eV": "The substrate's conduction edge less the Fermi level.", "hole_barrier_eV": "The Fermi level less the substrate's valence edge.", "work_of_separation_J_per_m2": "The energy to part the interface into two relaxed slabs, with the film still strained.", "shortest_distance_across_A": "The shortest distance between an atom of the substrate and one of the film.", "interface_dipole_eV": "How far joining raises the film's levels against the substrate's, from where a common vacuum level puts them."}, "search": ["the learned potential PET-MAD, with D3's dispersion, relaxed 32 placings, and has a work of separation of 0.53 J/m² for this one", "CsBr ends, before relaxing and in one cell of its face, in CsBr, CsBr at 3.0 Å", "TmAu ends, before relaxing and in one cell of its face, in TmAu, TmAu at 2.5 Å", "the potential has no spin, and was given Y in place of Tm"], "other_endings": [], "bonding": "shortest distance across 3.01 Å (Tm–Br, the film's atom first); contacts within 1.17 times their covalent radii and 0.7 Å of both atoms' shortest: Tm–Br 3.9 per nm² at 3.01–3.02 Å, Tm–Cs 1.9 per nm² at 3.59 Å, Au–Cs 3.9 per nm² at 3.83–3.85 Å", "structure": {"cell_A": [[0.0, 6.04, 0.0], [-8.542, 0.0, 0.0], [0.0, 0.0, 43.2]], "symbols": "Cs Br Cs Br Cs Br Cs Br Cs Br Cs Br Cs Br Cs Br Cs Br Cs Br Cs Br Cs Br Tm Au Tm Au Tm Au Tm Au Tm Au Tm Au Tm Au Tm Au Tm Au Tm Au Tm Au Tm Au Tm Au Tm Au Tm Au", "substrate_atoms": 24, "positions_from_the_learned_potential_A": [[-4.27, 3.02, 7.16], [-2.14, 6.04, 7.15], [-4.26, 0.01, 10.17], [-2.14, 3.02, 10.17], [-4.27, 3.02, 13.2], [-2.14, 0.0, 13.2], [-4.27, 0.0, 16.22], [-2.14, 3.02, 16.22], [-4.27, 3.02, 19.2], [-2.12, 6.02, 19.3], [-4.27, 0.02, 22.18], [-2.21, 2.88, 22.4], [-8.54, 3.02, 7.16], [-6.41, 6.04, 7.15], [-8.53, 0.01, 10.17], [-6.42, 3.02, 10.17], [0.0, 3.02, 13.2], [-6.41, 0.0, 13.2], [0.0, 0.0, 16.22], [-6.41, 3.02, 16.22], [-8.54, 3.02, 19.19], [-6.43, 0.03, 19.3], [-0.02, 6.02, 22.18], [-6.3, 3.19, 22.42], [-5.66, 4.07, 36.05], [-5.66, 1.05, 35.72], [-4.23, 0.04, 33.32], [-7.08, 5.08, 33.56], [-5.65, 4.07, 30.77], [-5.65, 1.05, 30.77], [-4.23, 0.02, 28.15], [-7.05, 5.04, 28.21], [-5.76, 3.89, 25.27], [-5.57, 0.89, 25.73], [-8.5, 0.04, 36.05], [-8.51, 3.06, 35.72], [-7.08, 2.05, 33.32], [-1.39, 1.05, 33.56], [-8.49, 0.04, 30.77], [-8.49, 3.06, 30.77], [-7.0, 2.07, 28.23], [-1.42, 1.08, 28.19], [-8.48, 0.05, 25.84], [-8.5, 3.07, 25.94], [-2.81, 2.06, 36.05], [-2.81, 5.08, 35.72], [-1.39, 4.07, 33.32], [-4.24, 3.06, 33.56], [-2.8, 2.05, 30.77], [-2.8, 5.07, 30.77], [-1.44, 4.05, 28.23], [-4.21, 3.04, 27.75], [-2.68, 2.2, 25.27], [-2.87, 5.22, 25.73]], "relaxed_positions_A": [[-4.27, 3.02, 7.16], [-2.14, 6.04, 7.15], [-4.26, 0.01, 10.17], [-2.14, 3.02, 10.17], [-4.27, 3.02, 13.2], [-2.14, 0.0, 13.2], [-4.27, 0.0, 16.22], [-2.14, 3.02, 16.22], [-4.26, 3.03, 19.29], [-2.11, 6.02, 19.24], [-4.26, 0.02, 22.22], [-2.21, 2.86, 22.43], [-8.54, 3.02, 7.16], [-6.41, 6.04, 7.15], [-8.53, 0.01, 10.17], [-6.42, 3.02, 10.17], [0.0, 3.02, 13.2], [-6.41, 0.0, 13.2], [0.0, 0.0, 16.22], [-6.41, 3.02, 16.22], [-8.53, 3.02, 19.29], [-6.42, 0.02, 19.24], [-0.0, 6.02, 22.21], [-6.29, 3.2, 22.44], [-5.66, 4.06, 35.81], [-5.66, 1.04, 35.47], [-4.24, 0.03, 33.08], [-7.09, 5.07, 33.31], [-5.65, 4.06, 30.53], [-5.65, 1.04, 30.53], [-4.23, 0.03, 28.02], [-7.02, 5.03, 28.08], [-5.76, 3.91, 25.33], [-5.62, 0.92, 25.69], [-8.51, 0.04, 35.81], [-8.51, 3.06, 35.47], [-7.08, 2.05, 33.08], [-1.39, 1.04, 33.31], [-8.5, 0.03, 30.53], [-8.5, 3.05, 30.53], [-7.03, 2.05, 28.1], [-1.45, 1.08, 28.07], [-8.5, 0.04, 25.8], [-8.5, 3.06, 25.84], [-2.81, 2.05, 35.81], [-2.82, 5.07, 35.47], [-1.39, 4.06, 33.08], [-4.24, 3.06, 33.31], [-2.8, 2.05, 30.53], [-2.8, 5.07, 30.53], [-1.42, 4.06, 28.1], [-4.23, 3.05, 27.83], [-2.7, 2.19, 25.33], [-2.84, 5.18, 25.69]], "largest_force_eV_per_A": 0.046}, "run_times": ["structure search with the learned potential PET-MAD and D3 (54 atoms): 99 s on 16 vCPUs (AMD EPYC).", "r²SCAN+rVV10 potentials and edges of a bulk crystal in our DFT code (2 atoms): 4 s on 16 vCPUs (Intel Xeon).", "HSE06 band edges of a bulk crystal in our DFT code (2 atoms): 6 s on 16 vCPUs (AMD EPYC).", "r²SCAN+rVV10 relaxation of a slab in our DFT code, 3 runs (24 to 54 atoms): 28 to 79 s each on 16 vCPUs (AMD EPYC).", "r²SCAN+rVV10 single point of a slab in our DFT code, 3 runs (24 to 54 atoms): 28 to 125 s each on 16 vCPUs (AMD EPYC)."]}